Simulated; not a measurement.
{"material": "F-43m NbRuSb(110) on P4₂/mnm MnO₂(110)", "family": "junctions of semiconductors and insulators", "design": {"substrate": "MnO2", "film": "NbRuSb", "fit": 1}, "method": "One abrupt interface between two stoichiometric slabs in vacuum, at 0 K, with the film strained to the substrate. Indices are on the axes of each space group's standard setting. Each crystal was relaxed beforehand in r²SCAN+rVV10 in VASP. The learned potential PET-MAD ranked its faces and endings, and with D3 chose the arrangement, and but for magnetic metals and some other magnets set the film's thinning and inner displacements and each slab's far face, which DFT holds as they are. r²SCAN+rVV10 in our DFT code (PAW, 480 eV, dipole correction) relaxed up to 6 Å on each side of the interface, and the same atoms of each slab alone, for up to three pairs of endings. The values are those of the pair with the highest work of separation less the cost of its two cuts, which is the potential's less what the bare slabs gain in DFT. Band edges are those of the unstrained bulk crystals in HSE06, plus any spin–orbit shift from r²SCAN in VASP, lined up by the atoms' potentials in each slab's middle, and followed to the interface along any field there.", "check_against_measurements": {"summary": "The valence offsets were compared with published measurements on 103 pairs, whatever face was measured, and the conduction offsets on 40, many of them derived from measured gaps. They were 0.91 and 0.93 eV off (root mean square). Half of the valence offsets were within 0.38 eV, but 19 missed by over 1 eV, and the worst by 3.9 eV. Sorted afterwards, those with a face that is said to be made neutral by a partly filled plane, or with a warning of a field, did no better than predicting no change, and those with a gap of over 6 eV were about 1.2 eV off. The work and the dipole are unchecked. About a fifth of the library was added after this comparison: most of its magnets, ordered alloys and semimetals, every crystal of over 24 atoms, and those with Pr, Nd or a noble gas.", "properties": {"valence offset": {"bar": "missed, with a mean error in a change of 0.92 eV, against a bar of 0.35 and 1.76 for predicting no change", "least_change_taken_as_resolved": "0.95 eV"}, "conduction offset": {"bar": "missed, with a mean error in a change of 0.70 eV, against a bar of 0.35 and 1.42 for predicting no change", "least_change_taken_as_resolved": "0.95 eV"}}}, "known_limit": "Our DFT code often warns that a k-mesh, which is shifted off Γ, lacks the crystal's symmetry. For 107 bulk crystals with that warning, the HSE06 gaps were within 0.1 eV of VASP's. Its effect on the slabs is untested.", "warnings": ["HSE06 can miss a magnet's gap by over 1 eV. It makes those of iron(III)'s and chromium(III)'s oxides too wide, and those of manganese(II)'s compounds too narrow.", "Nothing tests how far the two crystals would react in time, or whether this interface could be grown. Other faces, endings or oxygen contents can give very different values."], "caution": "Some of these results are doubtful; see the notes after them.", "substrate": {"formula": "MnO2", "space_group": "P4_2/mnm", "lattice_lengths_A": [4.381, 4.381, 2.862], "face": "(110)", "cells_in_the_ending": 1, "outer_planes_before_relaxing": "O, Mn₂O₂ at 1.2 Å, O at 2.4 Å", "on_the_relaxed_bare_face": "each element's outermost atom lies at a depth of 0.0 Å for O and 1.1 Å for Mn", "space_group_note": "The group is that without the spins. The cell was relaxed in a magnetic order of lower symmetry.", "hse06_gap_eV": 1.77, "r2scan_rvv10_gap_without_spin_orbit_coupling_eV": 0.38, "spin_orbit_coupling_included": false, "bare_ionisation_energy_eV": 8.55, "bare_electron_affinity_eV": 6.78}, "film": {"formula": "NbRuSb", "space_group": "F-43m", "lattice_lengths_A": [6.15, 6.15, 6.15], "face": "(110)", "cells_in_the_ending": 1, "outer_planes_before_relaxing": "NbRuSb, NbRuSb at 2.2 Å", "on_the_relaxed_bare_face": "each element's outermost atom lies at a depth of 0.0 Å for Sb, 0.3 Å for Nb and 0.4 Å for Ru", "note": "The lattice lengths are the unstrained crystal's, and the bare levels the strained film's.", "hse06_gap_eV": 0.99, "r2scan_rvv10_gap_without_spin_orbit_coupling_eV": 0.56, "spin_orbit_coupling_included": true, "bare_ionisation_energy_eV": 4.65, "bare_electron_affinity_eV": 3.66}, "fit": "2 cells of NbRuSb(110) on 3 of MnO₂(110), with [001] along [1-10], in 53.2 Å² and 192 atoms; the film is strained by +0.7% and −1.3% in the plane and +0.4% along its normal", "values": {"valence_offset_eV": 0.94, "conduction_offset_eV": 0.16, "work_of_separation_J_per_m2": 3.06, "shortest_distance_across_A": 1.87, "interface_dipole_eV": -2.96, "alignment": "staggered (type II), with the lower conduction edge in MnO₂ and the higher valence edge in NbRuSb"}, "standard_errors": {}, "definitions": {"valence_offset_eV": "The film's valence edge less the substrate's.", "conduction_offset_eV": "The film's conduction edge less the substrate's.", "work_of_separation_J_per_m2": "The energy to part the interface into two relaxed slabs, with the film still strained.", "shortest_distance_across_A": "The shortest distance between an atom of the substrate and one of the film.", "interface_dipole_eV": "How far joining raises the film's levels against the substrate's, from where a common vacuum level puts them."}, "search": ["the learned potential PET-MAD, with D3's dispersion, relaxed 32 placings, and has a work of separation of 1.91 J/m² for this one", "MnO₂ ends, before relaxing and in one cell of its face, in O, Mn₂O₂ at 1.2 Å, O at 2.4 Å", "NbRuSb ends, before relaxing and in one cell of its face, in NbRuSb, NbRuSb at 2.2 Å", "the potential has no spin, and was given Ge in place of Mn"], "other_endings": [], "bonding": "shortest distance across 1.87 Å (Nb–O, the film's atom first); contacts within 1.17 times their covalent radii and 0.7 Å of both atoms' shortest: Nb–O 5.6 per nm² at 1.87–1.99 Å, Sb–Mn 1.9 per nm² at 3.01 Å", "magnetism": ["bulk MnO₂ is antiferromagnetic, with 2.7 µB on Mn, which came lowest from 7 collinear starts in VASP's r²SCAN before it was relaxed, by 5 meV for each magnetic atom; longer and non-collinear orders weren't tried, and the real crystal's may differ", "in our DFT code's spheres, which differ from VASP's, its magnetic atoms nearest the interface have 2.3 to 3.0 µB on Mn, against 2.3 to 2.4 µB on Mn at the bare face; inside the slab they have 2.4 µB on Mn", "MnO₂'s cells are counted as magnetic ones, and its slab's moments needn't cancel", "with spins started as in the bulk, the joined cell has −3.0 µB, and its parts −0.5"], "moments_of_the_structures_atoms_bohr_magnetons": [0.13, 2.32, -2.44, -0.03, -0.03, 0.03, 0.02, 2.32, -2.41, -0.02, -0.02, 0.06, 0.06, 2.4, -2.39, -0.05, -0.05, 0.05, 0.05, 2.39, -2.4, -0.05, -0.05, 0.04, 0.05, 2.38, -2.42, -0.04, -0.04, 0.04, 0.06, 2.31, -2.44, -0.05, -0.05, 0.02, 0.07, 2.3, -2.99, -0.01, -0.01, 0.02, 0.13, 2.32, -2.44, -0.03, -0.03, 0.03, 0.02, 2.32, -2.41, -0.02, -0.02, 0.06, 0.06, 2.4, -2.4, -0.05, -0.05, 0.05, 0.05, 2.39, -2.4, -0.05, -0.05, 0.04, 0.05, 2.38, -2.42, -0.04, -0.04, 0.04, 0.06, 2.3, -2.42, -0.06, -0.06, 0.01, 0.05, 2.32, -2.96, -0.0, -0.01, 0.01, 0.13, 2.32, -2.44, -0.03, -0.03, 0.03, 0.02, 2.32, -2.41, -0.02, -0.02, 0.06, 0.06, 2.4, -2.4, -0.05, -0.05, 0.05, 0.05, 2.39, -2.4, -0.05, -0.05, 0.04, 0.05, 2.38, -2.42, -0.04, -0.04, 0.04, 0.06, 2.3, -2.44, -0.06, -0.06, 0.02, 0.07, 2.32, -2.99, -0.0, -0.01, 0.02, -0.0, -0.0, 0.0, -0.0, 0.0, 0.0, -0.0, 0.0, 0.0, -0.0, 0.0, 0.0, 0.0, 0.0, 0.0, -0.0, 0.0, -0.0, -0.0, 0.0, 0.0, -0.0, 0.0, 0.0, 0.0, 0.0, 0.0, -0.01, 0.01, 0.0, 0.01, 0.07, 0.04, -0.0, -0.0, 0.0, -0.0, 0.0, 0.0, -0.0, 0.0, 0.0, -0.0, 0.0, 0.0, -0.0, 0.0, -0.0, -0.0, 0.0, -0.0, -0.0, 0.0, 0.0, -0.0, 0.0, 0.0, -0.0, 0.0, 0.0, -0.01, 0.02, 0.0, -0.04, 0.07, 0.01], "structure": {"cell_A": [[0.0, 6.195, 0.0], [-8.587, 0.0, 0.0], [0.0, 0.0, 60.48]], "symbols": "O Mn Mn O O O O Mn Mn O O O O Mn Mn O O O O Mn Mn O O O O Mn Mn O O O O Mn Mn O O O O Mn Mn O O O O Mn Mn O O O O Mn Mn O O O O Mn Mn O O O O Mn Mn O O O O Mn Mn O O O O Mn Mn O O O O Mn Mn O O O O Mn Mn O O O O Mn Mn O O O O Mn Mn O O O O Mn Mn O O O O Mn Mn O O O O Mn Mn O O O O Mn Mn O O O Nb Ru Sb Nb Ru Sb Nb Ru Sb Nb Ru Sb Nb Ru Sb Nb Ru Sb Nb Ru Sb Nb Ru Sb Nb Ru Sb Nb Ru Sb Nb Ru Sb Nb Ru Sb Nb Ru Sb Nb Ru Sb Nb Ru Sb Nb Ru Sb Nb Ru Sb Nb Ru Sb Nb Ru Sb Nb Ru Sb Nb Ru Sb Nb Ru Sb", "substrate_atoms": 126, "positions_from_the_learned_potential_A": [[-4.3, 0.0, 7.72], [-5.73, 6.19, 8.8], [-4.29, 3.1, 9.12], [-5.73, 4.24, 8.82], [-5.72, 1.95, 8.83], [-4.29, 6.19, 10.16], [-4.29, 3.1, 10.91], [-5.73, 3.1, 12.15], [-4.29, 6.19, 12.04], [-5.73, 1.22, 12.09], [-5.73, 4.97, 12.1], [-4.29, 3.1, 13.32], [-4.29, 0.0, 13.99], [-5.72, 0.0, 15.2], [-4.29, 3.1, 15.2], [-5.72, 4.31, 15.2], [-5.72, 1.89, 15.2], [-4.29, 0.0, 16.41], [-4.29, 3.1, 17.09], [-5.72, 3.1, 18.3], [-4.29, 0.0, 18.3], [-5.72, 1.21, 18.3], [-5.72, 4.98, 18.3], [-4.29, 3.1, 19.51], [-4.29, 0.0, 20.19], [-5.72, 0.0, 21.4], [-4.29, 3.1, 21.4], [-5.72, 4.31, 21.4], [-5.72, 1.89, 21.4], [-4.29, 0.0, 22.61], [-4.29, 3.1, 23.28], [-5.78, 3.1, 24.52], [-4.3, 0.0, 24.48], [-5.71, 1.2, 24.56], [-5.71, 5.0, 24.54], [-4.27, 3.12, 25.7], [-4.28, 6.16, 26.5], [-5.75, 6.18, 27.68], [-4.33, 3.11, 27.47], [-5.72, 4.27, 27.83], [-5.67, 1.89, 27.71], [-4.31, 0.01, 28.97], [-1.43, 0.0, 7.72], [-2.86, 6.19, 8.8], [-1.43, 3.1, 9.12], [-2.86, 4.24, 8.82], [-2.86, 1.95, 8.83], [-1.43, 6.19, 10.16], [-1.43, 3.1, 10.91], [-2.86, 3.1, 12.15], [-1.43, 6.19, 12.04], [-2.86, 1.22, 12.09], [-2.86, 4.97, 12.1], [-1.43, 3.1, 13.32], [-1.43, 0.0, 13.99], [-2.86, 0.0, 15.2], [-1.43, 3.1, 15.2], [-2.86, 4.31, 15.2], [-2.86, 1.89, 15.2], [-1.43, 0.0, 16.41], [-1.43, 3.1, 17.09], [-2.86, 3.1, 18.3], [-1.43, 0.0, 18.3], [-2.86, 1.21, 18.3], [-2.86, 4.98, 18.3], [-1.43, 3.1, 19.51], [-1.43, 0.0, 20.19], [-2.86, 0.0, 21.4], [-1.43, 3.1, 21.4], [-2.86, 4.31, 21.4], [-2.86, 1.89, 21.4], [-1.43, 0.0, 22.61], [-1.43, 3.1, 23.28], [-2.86, 3.1, 24.41], [-1.43, 0.0, 24.48], [-2.86, 1.21, 24.57], [-2.86, 4.99, 24.54], [-1.46, 3.12, 25.7], [-1.44, 6.15, 26.5], [-2.86, 0.0, 27.7], [-1.4, 3.12, 27.48], [-2.87, 4.27, 27.83], [-2.86, 1.93, 27.82], [-1.41, 0.01, 28.97], [-7.16, 0.0, 7.72], [-0.0, 6.19, 8.8], [-7.16, 3.1, 9.12], [-0.0, 4.24, 8.82], [-8.59, 1.95, 8.83], [-7.16, 6.19, 10.16], [-7.16, 3.1, 10.91], [-0.0, 3.1, 12.15], [-7.16, 6.19, 12.04], [-0.0, 1.22, 12.09], [-0.0, 4.97, 12.1], [-7.16, 3.1, 13.32], [-7.16, 0.0, 13.99], [0.0, 0.0, 15.2], [-7.16, 3.1, 15.2], [0.0, 4.31, 15.2], [0.0, 1.89, 15.2], [-7.16, 0.0, 16.41], [-7.16, 3.1, 17.09], [0.0, 3.1, 18.3], [-7.16, 0.0, 18.3], [0.0, 1.21, 18.3], [0.0, 4.98, 18.3], [-7.16, 3.1, 19.51], [-7.16, 0.0, 20.19], [0.0, 0.0, 21.4], [-7.16, 3.1, 21.4], [0.0, 4.31, 21.4], [0.0, 1.89, 21.4], [-7.16, 0.0, 22.61], [-7.16, 3.1, 23.28], [-8.53, 3.1, 24.52], [-7.16, 6.19, 24.5], [-0.01, 1.2, 24.56], [-0.01, 5.0, 24.54], [-7.16, 3.11, 25.7], [-7.16, 6.16, 26.47], [-8.56, 6.18, 27.68], [-7.16, 2.97, 28.41], [-0.0, 4.27, 27.84], [-0.05, 1.89, 27.7], [-7.15, 0.1, 28.99], [-5.04, 0.29, 52.48], [-2.89, 1.78, 52.45], [-0.75, 3.46, 52.76], [-2.89, 3.33, 50.49], [-5.04, 4.93, 50.44], [-2.89, 0.25, 50.37], [-0.75, 0.25, 48.23], [-2.89, 1.79, 48.23], [-5.04, 3.36, 48.27], [-2.89, 3.33, 46.07], [-0.75, 4.88, 46.07], [-2.89, 0.25, 46.07], [-0.75, 0.24, 43.89], [-2.89, 1.78, 43.89], [-0.75, 3.35, 43.89], [-2.89, 3.33, 41.7], [-0.75, 4.88, 41.71], [-2.89, 0.25, 41.71], [-0.75, 0.24, 39.52], [-2.89, 1.78, 39.52], [-0.75, 3.35, 39.52], [-2.89, 3.33, 37.34], [-0.75, 4.88, 37.34], [-2.89, 0.25, 37.34], [-0.73, 0.24, 35.16], [-2.89, 1.78, 35.19], [-0.73, 3.35, 35.17], [-2.89, 3.31, 33.03], [-0.72, 4.9, 33.0], [-2.89, 0.19, 33.06], [-0.82, 0.36, 30.84], [-2.89, 1.8, 31.04], [-0.78, 3.41, 30.81], [-0.75, 0.29, 52.48], [-7.18, 1.78, 52.45], [-5.04, 3.46, 52.76], [-7.19, 3.33, 50.49], [-0.75, 4.93, 50.44], [-7.19, 0.25, 50.37], [-5.04, 0.25, 48.23], [-7.19, 1.79, 48.23], [-0.75, 3.36, 48.27], [-7.19, 3.33, 46.07], [-5.04, 4.88, 46.07], [-7.19, 0.25, 46.07], [-5.04, 0.24, 43.89], [-7.19, 1.78, 43.89], [-5.04, 3.35, 43.89], [-7.19, 3.33, 41.7], [-5.04, 4.88, 41.71], [-7.19, 0.25, 41.71], [-5.04, 0.24, 39.52], [-7.19, 1.78, 39.52], [-5.04, 3.35, 39.52], [-7.19, 3.33, 37.34], [-5.04, 4.88, 37.34], [-7.19, 0.25, 37.34], [-5.06, 0.24, 35.17], [-7.19, 1.78, 35.14], [-5.05, 3.35, 35.17], [-7.19, 3.34, 32.93], [-5.07, 4.9, 33.0], [-7.19, 0.28, 32.93], [-4.97, 0.34, 30.83], [-7.18, 1.79, 30.68], [-5.0, 3.41, 30.82]], "relaxed_positions_A": [[-4.3, 0.0, 7.72], [-5.73, 6.19, 8.8], [-4.29, 3.1, 9.12], [-5.73, 4.24, 8.82], [-5.72, 1.95, 8.83], [-4.29, 6.19, 10.16], [-4.29, 3.1, 10.91], [-5.73, 3.1, 12.15], [-4.29, 6.19, 12.04], [-5.73, 1.22, 12.09], [-5.73, 4.97, 12.1], [-4.29, 3.1, 13.32], [-4.29, 0.0, 13.99], [-5.72, 0.0, 15.2], [-4.29, 3.1, 15.2], [-5.72, 4.31, 15.2], [-5.72, 1.89, 15.2], [-4.29, 0.0, 16.41], [-4.29, 3.1, 17.09], [-5.72, 3.1, 18.3], [-4.29, 0.0, 18.3], [-5.72, 1.21, 18.3], [-5.72, 4.98, 18.3], [-4.29, 3.1, 19.51], [-4.29, 0.0, 20.19], [-5.72, 0.0, 21.4], [-4.29, 3.1, 21.4], [-5.72, 4.31, 21.4], [-5.72, 1.89, 21.4], [-4.29, 0.0, 22.61], [-4.29, 3.1, 23.28], [-5.72, 3.1, 24.49], [-4.29, 0.0, 24.48], [-5.73, 1.2, 24.51], [-5.73, 4.99, 24.54], [-4.29, 3.09, 25.67], [-4.28, 6.24, 26.45], [-5.73, 6.23, 27.61], [-4.3, 3.13, 27.59], [-5.73, 4.36, 27.72], [-5.73, 1.9, 27.76], [-4.37, 0.03, 29.04], [-1.43, 0.0, 7.72], [-2.86, 6.19, 8.8], [-1.43, 3.1, 9.12], [-2.86, 4.24, 8.82], [-2.86, 1.95, 8.83], [-1.43, 6.19, 10.16], [-1.43, 3.1, 10.91], [-2.86, 3.1, 12.15], [-1.43, 6.19, 12.04], [-2.86, 1.22, 12.09], [-2.86, 4.97, 12.1], [-1.43, 3.1, 13.32], [-1.43, 0.0, 13.99], [-2.86, 0.0, 15.2], [-1.43, 3.1, 15.2], [-2.86, 4.31, 15.2], [-2.86, 1.89, 15.2], [-1.43, 0.0, 16.41], [-1.43, 3.1, 17.09], [-2.86, 3.1, 18.3], [-1.43, 0.0, 18.3], [-2.86, 1.21, 18.3], [-2.86, 4.98, 18.3], [-1.43, 3.1, 19.51], [-1.43, 0.0, 20.19], [-2.86, 0.0, 21.4], [-1.43, 3.1, 21.4], [-2.86, 4.31, 21.4], [-2.86, 1.89, 21.4], [-1.43, 0.0, 22.61], [-1.43, 3.1, 23.28], [-2.86, 3.1, 24.49], [-1.43, 0.0, 24.48], [-2.86, 1.21, 24.51], [-2.86, 4.99, 24.54], [-1.43, 3.08, 25.69], [-1.43, 6.25, 26.49], [-2.89, 0.02, 27.65], [-1.43, 3.14, 27.6], [-2.88, 4.36, 27.74], [-2.87, 1.9, 27.88], [-1.43, -0.07, 28.96], [-7.16, 0.0, 7.72], [-0.0, 6.19, 8.8], [-7.16, 3.1, 9.12], [-0.0, 4.24, 8.82], [-8.59, 1.95, 8.83], [-7.16, 6.19, 10.16], [-7.16, 3.1, 10.91], [-0.0, 3.1, 12.15], [-7.16, 6.19, 12.04], [-0.0, 1.22, 12.09], [-0.0, 4.97, 12.1], [-7.16, 3.1, 13.32], [-7.16, 0.0, 13.99], [0.0, 0.0, 15.2], [-7.16, 3.1, 15.2], [0.0, 4.31, 15.2], [0.0, 1.89, 15.2], [-7.16, 0.0, 16.41], [-7.16, 3.1, 17.09], [0.0, 3.1, 18.3], [-7.16, 0.0, 18.3], [0.0, 1.21, 18.3], [0.0, 4.98, 18.3], [-7.16, 3.1, 19.51], [-7.16, 0.0, 20.19], [0.0, 0.0, 21.4], [-7.16, 3.1, 21.4], [0.0, 4.31, 21.4], [0.0, 1.89, 21.4], [-7.16, 0.0, 22.61], [-7.16, 3.1, 23.28], [-8.59, 3.1, 24.49], [-7.16, 6.2, 24.48], [-0.0, 1.21, 24.51], [-0.01, 4.99, 24.53], [-7.16, 3.09, 25.67], [-7.17, 6.24, 26.45], [-8.57, 6.21, 27.65], [-7.16, 3.12, 27.59], [0.01, 4.36, 27.74], [0.0, 1.9, 27.88], [-7.08, 0.03, 29.05], [-5.72, 0.42, 52.25], [-3.57, 1.91, 52.22], [-1.43, 3.59, 52.53], [-3.57, 3.46, 50.27], [-5.72, 5.06, 50.21], [-3.57, 0.37, 50.14], [-1.43, 0.38, 48.0], [-3.57, 1.92, 48.0], [-5.72, 3.49, 48.05], [-3.57, 3.46, 45.85], [-1.43, 5.01, 45.85], [-3.57, 0.38, 45.85], [-1.43, 0.36, 43.66], [-3.57, 1.91, 43.66], [-1.43, 3.48, 43.66], [-3.57, 3.46, 41.48], [-1.43, 5.01, 41.48], [-3.57, 0.38, 41.48], [-1.43, 0.36, 39.29], [-3.57, 1.91, 39.3], [-1.43, 3.48, 39.3], [-3.57, 3.46, 37.11], [-1.43, 5.01, 37.11], [-3.57, 0.38, 37.11], [-1.43, 0.36, 34.93], [-3.58, 1.91, 34.94], [-1.42, 3.48, 34.94], [-3.56, 3.42, 32.72], [-1.43, 5.01, 32.74], [-3.6, 0.34, 32.8], [-1.43, 0.56, 30.72], [-3.54, 1.92, 30.7], [-1.42, 3.49, 30.59], [-1.43, 0.42, 52.25], [-7.86, 1.91, 52.22], [-5.72, 3.59, 52.53], [-7.87, 3.46, 50.27], [-1.43, 5.06, 50.21], [-7.87, 0.37, 50.14], [-5.72, 0.38, 48.0], [-7.87, 1.92, 48.0], [-1.43, 3.49, 48.05], [-7.87, 3.46, 45.85], [-5.72, 5.01, 45.85], [-7.87, 0.38, 45.85], [-5.72, 0.36, 43.66], [-7.87, 1.91, 43.66], [-5.72, 3.48, 43.66], [-7.87, 3.46, 41.48], [-5.72, 5.01, 41.48], [-7.87, 0.38, 41.48], [-5.72, 0.36, 39.29], [-7.87, 1.91, 39.3], [-5.72, 3.48, 39.3], [-7.87, 3.46, 37.11], [-5.72, 5.01, 37.11], [-7.87, 0.38, 37.11], [-5.72, 0.36, 34.93], [-7.86, 1.9, 34.94], [-5.72, 3.48, 34.92], [-7.87, 3.42, 32.72], [-5.72, 4.99, 32.69], [-7.84, 0.34, 32.8], [-5.72, 0.28, 30.48], [-7.89, 1.92, 30.7], [-5.72, 3.37, 30.58]], "largest_force_eV_per_A": 0.055}, "notes_on_the_results": {"warnings": ["The slab of MnO₂ carries a field, by which its levels are put 0.14 eV lower at the interface than in its middle. The values are less sure for that.", "Alone, the slab of MnO₂ has states deep in its gap, as a face that isn't fully reconstructed does. Its bare levels, the dipole and the work may therefore be far from a real surface's, and so may the line-up where the crystals hardly bond.", "Alone, the slab of NbRuSb has states deep in its gap, as a face that isn't fully reconstructed does. Its bare levels, the dipole and the work may therefore be far from a real surface's, and so may the line-up where the crystals hardly bond.", "The joined cell has next to no gap in r²SCAN, so the offsets depend on how the states there are filled."]}, "run_times": ["structure search with the learned potential PET-MAD and D3 (192 atoms): 368 s on 16 vCPUs (AMD EPYC).", "r²SCAN+rVV10 potentials and edges of a bulk crystal in our DFT code, 2 runs (3 to 6 atoms): 7 s each on 16 vCPUs (AMD EPYC, Intel Xeon).", "HSE06 band edges of a bulk crystal in our DFT code, 2 runs (3 to 6 atoms): 9 to 12 s each on 16 vCPUs (AMD EPYC).", "r²SCAN+rVV10 relaxation of a slab in our DFT code, 2 runs (192 atoms): 3,559 to 3,976 s each on 60 vCPUs (Intel Xeon).", "r²SCAN+rVV10 single point of a slab in our DFT code (192 atoms): 640 s on 60 vCPUs (Intel Xeon).", "r²SCAN+rVV10 relaxation of a slab in our DFT code, 2 runs (66 to 126 atoms): 117 to 205 s each on 16 vCPUs (AMD EPYC, Intel Xeon).", "r²SCAN+rVV10 single point of a slab in our DFT code, 2 runs (66 to 126 atoms): 78 to 159 s each on 16 vCPUs (AMD EPYC, Intel Xeon)."]}